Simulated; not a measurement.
{"series": "Au clusters on bare α-Al₂O₃(0001)", "what_changes": "the number of atoms", "about": "These values are gathered from the members' own records, and the series may have further members that aren't given here. A pair of members is compared in the methods that have both. The methods disagree on it if two put it in opposite orders, each by more than any stated margin, and it's otherwise too close to tell if one is within that margin. Signs are counted likewise. A percentage is null where the mean size is within the margin. Agreement between methods doesn't show that they're right.", "quantities": [{"quantity": "heaped less flat, for the whole cluster (positive if flat is lower), in eV", "methods_and_checks": ["Slab DFT in our DFT code, on the lowest flat and heaped clusters that a search with learned potentials and DFT found. Each semilocal method relaxed those, and any hybrid's or VASP's values are single points. A positive binding is a gain. One that breaks or much stretches a bond of the slab counts as reacted, and is used only where no other was found, or where most clusters react. A cluster is heaped if an atom sits on top of others, or stands over 1.2 Å above one and clearly further from the slab, so an upright one counts. Any other is called flat, and can be tilted, puckered or even three-dimensional. Either may be a saddle. This method missed our own marks against measurements. In r²SCAN+rVV10, dimers' binding on metals had a median error of 47% (0.09 eV; always guessing the measured median gives 34%), too strong in 6 of 14, with the right sign in 10 of 11 changes over 0.1 eV. Lone atoms' binding, nearly all on metals, had a median error of 26% (0.53 eV; always guessing the measured median gives 15%), too strong in 21 of 26, with the right sign in 48 of 62 changes over 0.1 eV. Whether the flat cluster of six is the lower gave the observed wetting in 50 of 59 pairs, and wrongly said 'wets' in 9 and 'does not wet' in 0, while guessing that metals alone are wetted gets 50. No nitride, silica or passivated face was among these. The search can miss a form's lowest cluster, and the slab, its mesh or a sheet's cell can be too small. A search of twice the effort from another seed, on 25 random pairs whose surface mostly stays intact, ended over 0.1 eV lower for 8 of 129 structures and as much higher for 1 (by at most 1.2 eV, or 11% of that one's binding against free atoms). It found 6 forms that the first hadn't, and missed 3. With a denser mesh (and a metal one layer thicker) or a wider sheet, the binding per atom of 12 clusters of four against free atoms moved by at most 0.09 eV (2%). Heaped less flat moved by at most 0.11 eV (10% of its mean size), but for one case whose new search missed the lowest heap, by 2.0 eV."], "members": [{"member": "2 atoms", "note": "Its flat form's atoms differ in height by 1.1 Å, so that form isn't a level layer.", "r²SCAN+rVV10": 0.36, "PBEsol": 0.35, "rev-vdW-DF2": 0.26, "HSE06+D3(BJ)": 0.51}, {"member": "3 atoms", "note": "Its flat form's atoms differ in height by 1.2 Å, so that form isn't a level layer.", "r²SCAN+rVV10": 0.34, "PBEsol": 0.29, "rev-vdW-DF2": 0.36}, {"member": "4 atoms", "note": "Its flat form's atoms differ in height by 1.2 Å, so that form isn't a level layer.", "r²SCAN+rVV10": 0.19, "PBEsol": 0.16, "rev-vdW-DF2": 0.17, "HSE06+D3(BJ)": 0.33}, {"member": "5 atoms", "note": "Its flat form's atoms differ in height by 1.3 Å, so that form isn't a level layer.", "r²SCAN+rVV10": 0.11, "PBEsol": 0.05, "rev-vdW-DF2": 0.14}, {"member": "6 atoms", "note": "Its flat form's atoms differ in height by 0.9 Å, so that form isn't a level layer.", "r²SCAN+rVV10": 0.71, "PBEsol": 0.64, "rev-vdW-DF2": 0.44, "HSE06+D3(BJ)": 0.66}], "agreement": {"margin": 0.05, "all methods": {"on_each_member's_sign": {"agree": 4, "disagree": 0, "too_close_to_tell": 1}, "on_each_pair's_order": {"agree": 8, "disagree": 1, "too_close_to_tell": 1}}, "PBEsol against r²SCAN+rVV10": {"on_each_member's_sign": {"agree": 4, "disagree": 0, "too_close_to_tell": 1}, "on_each_pair's_order": {"agree": 9, "disagree": 0, "too_close_to_tell": 1}, "mean_difference": -0.044, "mean_absolute_difference_as_percent_of_the_mean_size": 12.9, "mean_absolute_difference_in_changes_between_members_as_percent_of_their_mean_size": 10.9}, "rev-vdW-DF2 against r²SCAN+rVV10": {"on_each_member's_sign": {"agree": 5, "disagree": 0}, "on_each_pair's_order": {"agree": 8, "disagree": 0, "too_close_to_tell": 2}, "mean_difference": -0.068, "mean_absolute_difference_as_percent_of_the_mean_size": 25.7, "mean_absolute_difference_in_changes_between_members_as_percent_of_their_mean_size": 52.6}, "HSE06+D3(BJ) against r²SCAN+rVV10": {"on_each_member's_sign": {"agree": 3, "disagree": 0}, "on_each_pair's_order": {"agree": 3, "disagree": 0}, "mean_difference": 0.08, "mean_absolute_difference_as_percent_of_the_mean_size": 27.0, "mean_absolute_difference_in_changes_between_members_as_percent_of_their_mean_size": 38.5}}}, {"quantity": "binding of the last atom, against a lone adatom, in eV", "methods_and_checks": ["Slab DFT in our DFT code, on the lowest flat and heaped clusters that a search with learned potentials and DFT found. Each semilocal method relaxed those, and any hybrid's or VASP's values are single points. A positive binding is a gain. One that breaks or much stretches a bond of the slab counts as reacted, and is used only where no other was found, or where most clusters react. A cluster is heaped if an atom sits on top of others, or stands over 1.2 Å above one and clearly further from the slab, so an upright one counts. Any other is called flat, and can be tilted, puckered or even three-dimensional. Either may be a saddle. This method missed our own marks against measurements. In r²SCAN+rVV10, dimers' binding on metals had a median error of 47% (0.09 eV; always guessing the measured median gives 34%), too strong in 6 of 14, with the right sign in 10 of 11 changes over 0.1 eV. Lone atoms' binding, nearly all on metals, had a median error of 26% (0.53 eV; always guessing the measured median gives 15%), too strong in 21 of 26, with the right sign in 48 of 62 changes over 0.1 eV. Whether the flat cluster of six is the lower gave the observed wetting in 50 of 59 pairs, and wrongly said 'wets' in 9 and 'does not wet' in 0, while guessing that metals alone are wetted gets 50. No nitride, silica or passivated face was among these. The search can miss a form's lowest cluster, and the slab, its mesh or a sheet's cell can be too small. A search of twice the effort from another seed, on 25 random pairs whose surface mostly stays intact, ended over 0.1 eV lower for 8 of 129 structures and as much higher for 1 (by at most 1.2 eV, or 11% of that one's binding against free atoms). It found 6 forms that the first hadn't, and missed 3. With a denser mesh (and a metal one layer thicker) or a wider sheet, the binding per atom of 12 clusters of four against free atoms moved by at most 0.09 eV (2%). Heaped less flat moved by at most 0.11 eV (10% of its mean size), but for one case whose new search missed the lowest heap, by 2.0 eV."], "members": [{"member": "2 atoms", "note": "Its flat form's atoms differ in height by 1.1 Å, so that form isn't a level layer.", "r²SCAN+rVV10": 2.14, "PBEsol": 2.45, "rev-vdW-DF2": 2.11, "HSE06+D3(BJ)": 2.35}, {"member": "3 atoms", "note": "Its flat form's atoms differ in height by 1.2 Å, so that form isn't a level layer.", "r²SCAN+rVV10": 1.27, "PBEsol": 1.36, "rev-vdW-DF2": 1.21}, {"member": "4 atoms", "note": "Its flat form's atoms differ in height by 1.2 Å, so that form isn't a level layer.", "r²SCAN+rVV10": 1.86, "PBEsol": 2.04, "rev-vdW-DF2": 1.78}, {"member": "5 atoms", "note": "Its flat form's atoms differ in height by 1.3 Å, so that form isn't a level layer.", "r²SCAN+rVV10": 1.33, "PBEsol": 1.44, "rev-vdW-DF2": 1.27}, {"member": "6 atoms", "note": "Its flat form's atoms differ in height by 0.9 Å, so that form isn't a level layer.", "r²SCAN+rVV10": 2.62, "PBEsol": 2.79, "rev-vdW-DF2": 2.24}], "agreement": {"margin": 0.05, "all methods": {"on_each_member's_sign": {"agree": 5, "disagree": 0}, "on_each_pair's_order": {"agree": 10, "disagree": 0}}, "PBEsol against r²SCAN+rVV10": {"on_each_member's_sign": {"agree": 5, "disagree": 0}, "on_each_pair's_order": {"agree": 10, "disagree": 0}, "mean_difference": 0.172, "mean_absolute_difference_as_percent_of_the_mean_size": 9.3, "mean_absolute_difference_in_changes_between_members_as_percent_of_their_mean_size": 14.5}, "rev-vdW-DF2 against r²SCAN+rVV10": {"on_each_member's_sign": {"agree": 5, "disagree": 0}, "on_each_pair's_order": {"agree": 10, "disagree": 0}, "mean_difference": -0.122, "mean_absolute_difference_as_percent_of_the_mean_size": 6.6, "mean_absolute_difference_in_changes_between_members_as_percent_of_their_mean_size": 20.5}}}, {"quantity": "energy per atom over the bulk metal, in eV", "methods_and_checks": ["Slab DFT in our DFT code, on the lowest flat and heaped clusters that a search with learned potentials and DFT found. Each semilocal method relaxed those, and any hybrid's or VASP's values are single points. A positive binding is a gain. One that breaks or much stretches a bond of the slab counts as reacted, and is used only where no other was found, or where most clusters react. A cluster is heaped if an atom sits on top of others, or stands over 1.2 Å above one and clearly further from the slab, so an upright one counts. Any other is called flat, and can be tilted, puckered or even three-dimensional. Either may be a saddle. This method missed our own marks against measurements. In r²SCAN+rVV10, dimers' binding on metals had a median error of 47% (0.09 eV; always guessing the measured median gives 34%), too strong in 6 of 14, with the right sign in 10 of 11 changes over 0.1 eV. Lone atoms' binding, nearly all on metals, had a median error of 26% (0.53 eV; always guessing the measured median gives 15%), too strong in 21 of 26, with the right sign in 48 of 62 changes over 0.1 eV. Whether the flat cluster of six is the lower gave the observed wetting in 50 of 59 pairs, and wrongly said 'wets' in 9 and 'does not wet' in 0, while guessing that metals alone are wetted gets 50. No nitride, silica or passivated face was among these. The search can miss a form's lowest cluster, and the slab, its mesh or a sheet's cell can be too small. A search of twice the effort from another seed, on 25 random pairs whose surface mostly stays intact, ended over 0.1 eV lower for 8 of 129 structures and as much higher for 1 (by at most 1.2 eV, or 11% of that one's binding against free atoms). It found 6 forms that the first hadn't, and missed 3. With a denser mesh (and a metal one layer thicker) or a wider sheet, the binding per atom of 12 clusters of four against free atoms moved by at most 0.09 eV (2%). Heaped less flat moved by at most 0.11 eV (10% of its mean size), but for one case whose new search missed the lowest heap, by 2.0 eV."], "members": [{"member": "2 atoms", "note": "Its flat form's atoms differ in height by 1.1 Å, so that form isn't a level layer.", "r²SCAN+rVV10": 1.52, "PBEsol": 1.5, "rev-vdW-DF2": 1.3}, {"member": "3 atoms", "note": "Its flat form's atoms differ in height by 1.2 Å, so that form isn't a level layer.", "r²SCAN+rVV10": 1.46, "PBEsol": 1.45, "rev-vdW-DF2": 1.25}, {"member": "4 atoms", "note": "Its flat form's atoms differ in height by 1.2 Å, so that form isn't a level layer.", "r²SCAN+rVV10": 1.28, "PBEsol": 1.26, "rev-vdW-DF2": 1.08}, {"member": "5 atoms", "note": "Its flat form's atoms differ in height by 1.3 Å, so that form isn't a level layer.", "r²SCAN+rVV10": 1.27, "PBEsol": 1.27, "rev-vdW-DF2": 1.08}, {"member": "6 atoms", "note": "Its flat form's atoms differ in height by 0.9 Å, so that form isn't a level layer.", "r²SCAN+rVV10": 1.06, "PBEsol": 1.04, "rev-vdW-DF2": 0.92}], "agreement": {"margin": 0.04, "all methods": {"on_each_member's_sign": {"agree": 5, "disagree": 0}, "on_each_pair's_order": {"agree": 9, "disagree": 0, "too_close_to_tell": 1}}, "PBEsol against r²SCAN+rVV10": {"on_each_member's_sign": {"agree": 5, "disagree": 0}, "on_each_pair's_order": {"agree": 9, "disagree": 0, "too_close_to_tell": 1}, "mean_difference": -0.014, "mean_absolute_difference_as_percent_of_the_mean_size": 1.1, "mean_absolute_difference_in_changes_between_members_as_percent_of_their_mean_size": 4.5}, "rev-vdW-DF2 against r²SCAN+rVV10": {"on_each_member's_sign": {"agree": 5, "disagree": 0}, "on_each_pair's_order": {"agree": 9, "disagree": 0, "too_close_to_tell": 1}, "mean_difference": -0.192, "mean_absolute_difference_as_percent_of_the_mean_size": 14.6, "mean_absolute_difference_in_changes_between_members_as_percent_of_their_mean_size": 16.2}}}]}